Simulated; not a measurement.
{"material": "amorphous Al₄₂Si₄₀Ta₁₈ oxynitride with 21% N", "family": "silicate, aluminate and oxynitride glasses", "design": {"Al": 42, "Mg": 0, "Sr": 0, "La": 0, "Y": 0, "Sc": 0, "Ta": 18, "Ti": 0, "nitrogen": 21}, "nominal_atomic_percent": {"Al": 15.55, "Si": 14.81, "Ta": 6.66, "O": 49.76, "N": 13.23}, "method": "One small cell of this glass, which a learned potential quenched from the melt. r²SCAN in the DFT code relaxed the atoms without spin, in a cell whose volume the potential had set, and HSE06 was run on the result. A gap lies between a cell's highest filled and lowest empty levels at Γ, so tail and defect states count. The formation energy is from the elements' crystals and O₂ and N₂ molecules, with no correction. The quench is many orders of magnitude faster than any real melt's, and the glass has no hydrogen or pores, so a deposited film may be denser or lighter. This composition may crystallise, unmix or lose nitrogen when it is really melted.", "check_against_measurements": "None of these values has been checked against measurements.", "atoms_in_the_cell": {"Al": 12, "N": 11, "O": 38, "Si": 12, "Ta": 5}, "shows_crystalline_order": false, "formation_energy_ev_per_atom": -2.496, "r2scan_gap_ev": 2.82, "hse06_gap_ev": 3.726, "relaxation": {"converged": true, "steps": 9, "energy_change_ev": -0.209, "largest_force_left_ev_per_angstrom": 0.04}, "structure_from_the_learned_potential": {"cubic_cell_side_angstrom": 10.105, "positions_angstrom": {"Al": [[6.073, 8.392, 6.308], [7.204, 3.334, 8.495], [7.151, 8.209, 9.698], [4.022, 2.094, 4.575], [6.699, 6.13, 7.417], [0.155, 8.803, 4.689], [3.018, 9.518, 5.784], [2.756, 2.252, 0.932], [5.88, 4.919, 3.028], [1.251, 1.894, 4.785], [2.602, 9.962, 8.973], [0.856, 5.112, 1.157]], "N": [[4.092, 7.918, 2.692], [8.679, 7.202, 10.032], [6.522, 6.621, 3.266], [9.987, 2.999, 4.073], [5.128, 5.273, 6.992], [2.762, 6.848, 7.328], [2.568, 1.663, 9.346], [7.812, 5.077, 8.319], [1.752, 6.704, 0.794], [0.117, 0.441, 3.891], [1.961, 8.259, 4.843]], "O": [[5.898, 7.869, 0.844], [9.218, 1.295, 1.751], [10.083, 8.408, 6.415], [0.222, 6.354, 8.34], [6.618, 3.851, 1.923], [2.892, 4.21, 8.051], [9.662, 4.688, 0.187], [6.74, 9.806, 5.641], [6.74, 3.092, 6.789], [5.772, 3.202, 9.531], [0.63, 5.311, 5.565], [5.325, 3.935, 4.491], [4.226, 6.086, 9.463], [2.647, 3.121, 4.056], [4.245, 2.653, 6.291], [6.651, 1.397, 1.152], [3.19, 5.969, 4.384], [2.728, 0.879, 4.888], [6.63, 9.27, 3.027], [3.196, 0.147, 7.347], [7.136, 6.976, 5.833], [5.119, 1.018, 3.95], [2.062, 3.862, 1.344], [8.455, 5.228, 4.282], [1.001, 9.222, 8.977], [8.314, 2.197, 9.315], [1.233, 2.271, 6.537], [3.454, 8.86, 10.02], [0.818, 5.254, 2.995], [7.604, 1.494, 3.956], [4.305, 5.295, 2.114], [1.855, 1.123, 1.899], [4.322, 2.528, 1.609], [8.004, 9.724, 9.955], [9.002, 7.793, 4.013], [6.402, 7.859, 8.04], [0.329, 8.995, 1.615], [4.443, 8.348, 5.426]], "Si": [[3.42, 7.585, 4.239], [5.834, 7.964, 2.501], [8.015, 1.13, 0.356], [7.833, 6.748, 4.319], [0.527, 0.353, 2.195], [3.75, 5.629, 7.947], [9.027, 5.718, 9.215], [5.468, 3.83, 6.166], [6.511, 0.319, 4.174], [5.805, 2.803, 0.995], [9.074, 1.731, 3.5], [9.961, 4.664, 4.275]], "Ta": [[0.366, 7.945, 0.035], [1.072, 6.871, 6.633], [2.723, 2.384, 7.601], [2.803, 4.676, 3.049], [3.654, 7.245, 0.764]]}}, "structure_relaxed_by_dft": {"cubic_cell_side_angstrom": 10.105, "positions_angstrom": {"Al": [[6.111, 8.389, 6.287], [7.226, 3.311, 8.46], [7.171, 8.23, 9.704], [4.037, 2.071, 4.614], [6.712, 6.124, 7.425], [0.172, 8.776, 4.699], [2.988, 9.494, 5.809], [2.733, 2.267, 0.918], [5.896, 4.882, 2.991], [1.249, 1.896, 4.813], [2.488, 9.99, 8.957], [0.871, 5.1, 1.168]], "N": [[4.12, 7.912, 2.658], [8.659, 7.193, 10.041], [6.545, 6.591, 3.224], [9.979, 2.995, 4.096], [5.128, 5.294, 6.972], [2.762, 6.924, 7.329], [2.474, 1.683, 9.335], [7.802, 5.066, 8.344], [1.746, 6.72, 0.789], [0.121, 0.447, 3.928], [1.975, 8.301, 4.771]], "O": [[5.883, 7.878, 0.816], [9.233, 1.298, 1.767], [0.041, 8.384, 6.431], [0.231, 6.309, 8.424], [6.605, 3.847, 1.84], [2.878, 4.258, 8.048], [9.63, 4.675, 0.26], [6.783, 9.805, 5.63], [6.78, 3.137, 6.734], [5.772, 3.134, 9.46], [0.639, 5.276, 5.591], [5.338, 3.927, 4.475], [4.241, 6.123, 9.437], [2.692, 3.13, 4.097], [4.264, 2.667, 6.323], [6.657, 1.384, 1.116], [3.212, 6.012, 4.39], [2.721, 0.889, 4.927], [6.651, 9.24, 3.03], [3.137, 0.17, 7.357], [7.155, 6.961, 5.82], [5.108, 0.973, 3.969], [2.08, 3.876, 1.381], [8.458, 5.217, 4.279], [0.905, 9.214, 8.974], [8.339, 2.19, 9.298], [1.209, 2.294, 6.564], [3.385, 8.897, 10.001], [0.828, 5.264, 3.019], [7.581, 1.505, 3.925], [4.297, 5.232, 2.128], [1.86, 1.109, 1.898], [4.323, 2.487, 1.537], [8.071, 9.717, 9.973], [9.008, 7.787, 4.021], [6.423, 7.868, 8.027], [0.319, 8.997, 1.658], [4.455, 8.365, 5.413]], "Si": [[3.427, 7.633, 4.205], [5.848, 7.945, 2.476], [8.038, 1.136, 0.345], [7.838, 6.738, 4.296], [0.532, 0.356, 2.231], [3.751, 5.678, 7.916], [8.996, 5.683, 9.274], [5.476, 3.844, 6.15], [6.514, 0.302, 4.158], [5.797, 2.777, 0.933], [9.073, 1.721, 3.521], [9.968, 4.665, 4.296]], "Ta": [[0.327, 7.955, 0.069], [1.031, 6.806, 6.721], [2.71, 2.43, 7.615], [2.828, 4.692, 3.107], [3.644, 7.296, 0.714]]}}, "run_times": ["a learned potential's quench at 7 K/ps in LAMMPS, 4 melts to a run, 4 runs (400 to 402 atoms): 4,178 to 4,862 s each on 4 vCPUs (AMD EPYC).", "a learned potential's quench of 6 small cells in LAMMPS (84 atoms): 255 s on 4 vCPUs (AMD EPYC).", "r²SCAN relaxation, 6 runs (78 to 84 atoms): 41 to 93 s each on 16 vCPUs (Intel Xeon).", "r²SCAN single point, 6 runs (78 to 84 atoms): 8 to 22 s each on 16 vCPUs (AMD EPYC, Intel Xeon).", "HSE06 single point, 6 runs (78 to 84 atoms): 13 to 45 s each on 16 vCPUs (AMD EPYC, Intel Xeon)."]}